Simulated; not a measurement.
{"series": "Adsorbed atoms at the B step (close-packed, with a triangular microfacet) on Rh(111)", "what_changes": "the guest", "about": "These values are gathered from the members' own records, and the series may have further members that aren't given here. A pair of members is compared in the methods that have both. The methods disagree on it if two put it in opposite orders, each by more than any stated margin, and it's otherwise too close to tell if one is within that margin. Signs are counted likewise. A percentage is null where the mean size is within the margin. Agreement between methods doesn't show that they're right.", "quantities": [{"quantity": "the binding to the step, in eV", "methods_and_checks": ["Single points in VASP on PBEsol's structures, each stretched to the method's own bulk lattice, at 0 K and with no reconstruction. The method missed our check of whether guests gather at steps: r²SCAN+rVV10 matched 27 of 29 observations on our usual k-mesh, but so does always guessing steps. The cell's size is the largest numerical error that we found. In PBEsol tests of guests on Cu, Mo and Ru, terraces about 1.5 times as wide moved the binding by 0.01 to 0.12 eV, which is 5 to 40% of those over 0.1 eV."], "members": [{"member": "C", "note": "The single points leave forces of up to 0.45 eV/Å in RPBE, so relaxing further in that method would change the energy more than usual. This metal is nearly magnetic, and spin wasn't tried, so r²SCAN+rVV10's values may not be of its lowest state.", "r²SCAN+rVV10": 0.3, "PBEsol": 0.35, "RPBE": 0.26}, {"member": "Cl", "note": "This metal is nearly magnetic, and spin wasn't tried, so r²SCAN+rVV10's values may not be of its lowest state.", "r²SCAN+rVV10": 0.18, "PBEsol": 0.19, "RPBE": 0.31}, {"member": "F", "note": "This metal is nearly magnetic, and spin wasn't tried, so r²SCAN+rVV10's values may not be of its lowest state.", "r²SCAN+rVV10": 0.31, "PBEsol": 0.39, "RPBE": 0.4}, {"member": "H", "note": "This metal is nearly magnetic, and spin wasn't tried, so r²SCAN+rVV10's values may not be of its lowest state.", "r²SCAN+rVV10": 0.03, "PBEsol": 0.02, "RPBE": 0.03}, {"member": "N", "note": "The single points leave forces of up to 0.44 eV/Å in RPBE, so relaxing further in that method would change the energy more than usual. This metal is nearly magnetic, and spin wasn't tried, so r²SCAN+rVV10's values may not be of its lowest state.", "r²SCAN+rVV10": -0.09, "PBEsol": -0.06, "RPBE": -0.06}, {"member": "O", "note": "This metal is nearly magnetic, and spin wasn't tried, so r²SCAN+rVV10's values may not be of its lowest state.", "r²SCAN+rVV10": 0.15, "PBEsol": 0.18, "RPBE": 0.24}], "agreement": {"margin": 0.05, "all methods": {"on_each_member's_sign": {"agree": 5, "disagree": 0, "too_close_to_tell": 1}, "on_each_pair's_order": {"agree": 11, "disagree": 0, "too_close_to_tell": 4}}, "PBEsol against r²SCAN+rVV10": {"on_each_member's_sign": {"agree": 5, "disagree": 0, "too_close_to_tell": 1}, "on_each_pair's_order": {"agree": 13, "disagree": 0, "too_close_to_tell": 2}, "mean_difference": 0.0317, "mean_absolute_difference_as_percent_of_the_mean_size": 19.8, "mean_absolute_difference_in_changes_between_members_as_percent_of_their_mean_size": 20.1}, "RPBE against r²SCAN+rVV10": {"on_each_member's_sign": {"agree": 5, "disagree": 0, "too_close_to_tell": 1}, "on_each_pair's_order": {"agree": 11, "disagree": 0, "too_close_to_tell": 4}, "mean_difference": 0.05, "mean_absolute_difference_as_percent_of_the_mean_size": 35.8, "mean_absolute_difference_in_changes_between_members_as_percent_of_their_mean_size": 41.5}}}]}